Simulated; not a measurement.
{"series": "Pairs of C on a site of B with a defect on a site of N in zinc-blende BN, at the charge +2", "what_changes": "the partner", "about": "These values are gathered from the members' own records, and the series may have further members that aren't given here. A pair of members is compared in the methods that have both. The methods disagree on it if two put it in opposite orders, each by more than any stated margin, and it's otherwise too close to tell if one is within that margin. Signs are counted likewise. A percentage is null where the mean size is within the margin. Agreement between methods doesn't show that they're right.", "quantities": [{"quantity": "the relaxation volume with the Fermi level tied to the conduction band's edge, in Å³", "methods_and_checks": ["Plane-wave PAW DFT, from supercells' stresses, with each method on its own lattice. Against measurements, and as a share of their mean size, HSE06 missed the volumes of 12 dopants in Si, Ge, GaAs and diamond by 20% on average, the pressure shifts of 16 levels in Si, Ge, GaAs and InP by 19%, and the traceless dipoles of 6 defects in Si and diamond by 26%, with every clear sign right. Most of those levels' shifts are largely the band's own. No other host was checked, and so no oxide or nitride."], "members": [{"member": "S on a site of N", "note": "In the search this pair lay above its separated parts at every Fermi level, so it isn't bound, and would last only while they can't move.", "HSE06": 9.4, "DD-r²SCAN": 9.6, "r²SCAN": 9.7}, {"member": "a vacancy of N", "note": "In the search this pair lay above its separated parts at every Fermi level, so it isn't bound, and would last only while they can't move.", "HSE06": 0.8, "DD-r²SCAN": 1.0, "r²SCAN": 1.0}], "agreement": {"margin": 0.7, "all methods": {"on_each_member's_sign": {"agree": 2, "disagree": 0}, "on_each_pair's_order": {"agree": 1, "disagree": 0}}, "DD-r²SCAN against HSE06": {"on_each_member's_sign": {"agree": 2, "disagree": 0}, "on_each_pair's_order": {"agree": 1, "disagree": 0}, "mean_difference": 0.2, "mean_absolute_difference_as_percent_of_the_mean_size": 3.9, "mean_absolute_difference_in_changes_between_members_as_percent_of_their_mean_size": 0.0}, "r²SCAN against HSE06": {"on_each_member's_sign": {"agree": 2, "disagree": 0}, "on_each_pair's_order": {"agree": 1, "disagree": 0}, "mean_difference": 0.25, "mean_absolute_difference_as_percent_of_the_mean_size": 4.9, "mean_absolute_difference_in_changes_between_members_as_percent_of_their_mean_size": 1.2}}}]}